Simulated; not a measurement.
{"formula": "Ag3US4", "space_group": "P2/c", "property": "effective masses", "method": {"name": "r²SCAN without spin–orbit coupling or phonons, as the bare bands' conductivity masses, averaged over each edge's carriers at 300 K", "program": "The DFT code and BoltzTraP2 26.3.1"}, "notes": ["A carrier's mass is the harmonic mean over directions.", "The distance to the next band is the least at one k-point, among the states within 0.1 eV of the edge.", "The moments are held in their order, which a real crystal may have lost at 300 K. Another order, even of nearly the same energy, can halve or double a heavy mass.", "In reality an actinide's 5f bands are much changed by spin–orbit coupling and by correlation, which are left out, so the figures for any edge that is made of them are only a rough guide.", "The remaining notes are on the crystal's structure and ground state.", "A partly filled 5f shell has several states in r²SCAN, and a calculation can end in one that is up to 0.1 eV per atom above the lowest, with another gap and another ranking of the magnetic orders.", "The ground state's moments on uranium are the spins alone, without the orbital moments that spin–orbit coupling brings. The real moments on uranium, and their order, may be quite different, or they may vanish.", "r²SCAN puts the filled 5f levels of uranium too high and the empty ones too low, so the real gap may be much wider than r²SCAN's.", "r²SCAN can choose the wrong magnetic order, or give one to a crystal that really has none."], "caution": "Some of these results are doubtful; see the notes after them.", "values": {"electron_mass_mₑ": 9.8, "electron_masses_by_direction_mₑ": {"along b": 8.6, "at 3° from [10−1]": 9.8, "along [101]": 12}, "electron_density_of_states_mass_mₑ": 8.7, "effective_density_of_conduction_states_at_300_K_per_cm3": 6.5e+20, "distance_to_the_next_conduction_band_of_its_spin_eV": 0.0, "hole_mass_mₑ": 0.57, "hole_masses_by_direction_mₑ": {"at 3° from [101]": 0.36, "along b": 0.41, "at 5° from [10−1]": 19}, "hole_density_of_states_mass_mₑ": 1.9, "effective_density_of_valence_states_at_300_K_per_cm3": 6.5e+19, "distance_to_the_next_valence_band_of_its_spin_eV": 0.0}, "structure": {"cell": {"a": 6.588, "b": 7.761, "c": 6.796, "beta": 110.19}, "sites": [["Ag", "2e", 0, 0.1348, 0.25], ["Ag", "2e", 0, 0.6375, 0.25], ["Ag", "2f", 0.5, 0.3769, 0.25], ["U", "2f", 0.5, 0.8494, 0.25], ["S", "4g", 0.2425, 0.3753, 0.5118], ["S", "4g", 0.2697, 0.1093, 0.0003]], "relaxed_in": "r²SCAN", "starting_structure": "a guess, made by putting other elements into another crystal's structure, and relaxing or resizing it with learned potentials"}, "ground_state": {"method": "r²SCAN", "program": "dft", "energy_above_hull_meV_per_atom": 0, "magnetic_order": "antiferromagnetic"}, "notes_on_the_results": {"notes": ["The gap of these bands, 0.26 eV, is well under HSE06's, 0.93, so their edges may be other states than the real ones, or have other shapes.", "The magnetic cell is twice as large as the crystal's primitive cell. That folds the bands, so the next band can be the same one, brought from another wavevector.", "The remaining notes are on the crystal's structure and ground state.", "The ground state's band edges weren't searched for again with spin–orbit coupling, so its gap with that may be too wide."], "on_the_method": {"known_error": "We have no test on magnets or on bands as narrow as its electrons', whose masses depend strongly on the functional, and whose real carriers often hop as small polarons."}}, "run_times": {"this_property": ["r²SCAN single point with band energies, 12 runs (32 atoms, 160 k-points, spin-polarised): from 2.5 min (bands at 2 k-points) to 9.9 min (bands at 160 k-points) on 16 vCPUs (Intel Xeon), summing to 63 min.", "BoltzTraP2, band interpolation and Boltzmann transport (32 atoms, 20 bands, 741 irreducible k-points): 25 s on 4 vCPUs (AMD EPYC).", "Together these used 17 vCPU-hours."]}}